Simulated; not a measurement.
{"material": "Ia-3 Tm₂O₃(110) on F-43m ErNiSb(110)", "family": "junctions of semiconductors and insulators", "design": {"substrate": "ErNiSb", "film": "Tm2O3", "fit": 1}, "method": "One abrupt interface between two stoichiometric slabs in vacuum, at 0 K, with the film strained to the substrate. Indices are on the axes of each space group's standard setting. Each crystal was relaxed beforehand in r²SCAN+rVV10 in VASP. The learned potential PET-MAD ranked its faces and endings, and with D3 chose the arrangement, and but for magnetic metals and some other magnets set the film's thinning and inner displacements and each slab's far face, which DFT holds as they are. r²SCAN+rVV10 in our DFT code (PAW, 480 eV, dipole correction) relaxed up to 6 Å on each side of the interface, and the same atoms of each slab alone, for up to three pairs of endings. The values are those of the pair with the highest work of separation less the cost of its two cuts, which is the potential's less what the bare slabs gain in DFT. Band edges are those of the unstrained bulk crystals in HSE06, plus any spin–orbit shift from r²SCAN in VASP, lined up by the atoms' potentials in each slab's middle, and followed to the interface along any field there.", "check_against_measurements": {"summary": "The valence offsets were compared with published measurements on 103 pairs, whatever face was measured, and the conduction offsets on 40, many of them derived from measured gaps. They were 0.91 and 0.93 eV off (root mean square). Half of the valence offsets were within 0.38 eV, but 19 missed by over 1 eV, and the worst by 3.9 eV. Sorted afterwards, those with a face that is said to be made neutral by a partly filled plane, or with a warning of a field, did no better than predicting no change, and those with a gap of over 6 eV were about 1.2 eV off. The work and the dipole are unchecked. About a fifth of the library was added after this comparison: most of its magnets, ordered alloys and semimetals, every crystal of over 24 atoms, and those with Pr, Nd or a noble gas.", "properties": {"valence offset": {"bar": "missed, with a mean error in a change of 0.92 eV, against a bar of 0.35 and 1.76 for predicting no change", "least_change_taken_as_resolved": "0.95 eV"}, "conduction offset": {"bar": "missed, with a mean error in a change of 0.70 eV, against a bar of 0.35 and 1.42 for predicting no change", "least_change_taken_as_resolved": "0.95 eV"}}}, "known_limit": "Where our DFT code holds a lanthanide's 4f shell in the core, it uses pslibrary's PAW files with an added f projector. That projector was set by agreement with VASP, so a repeat in VASP isn't wholly independent.", "warnings": ["The 4f electrons of Er and Tm are held in the core, as for a trivalent atom, by pslibrary's PAW files with an added f projector that was set by agreement with VASP.", "Only those faces of Tm₂O₃ that have small cells were tried, so it may have one of lower energy.", "Nothing tests how far the two crystals would react in time, or whether this interface could be grown. Other faces, endings or oxygen contents can give very different values."], "caution": "Some of these results are doubtful; see the notes after them.", "substrate": {"formula": "ErNiSb", "space_group": "F-43m", "lattice_lengths_A": [6.252, 6.252, 6.252], "face": "(110)", "cells_in_the_ending": 1, "outer_planes_before_relaxing": "ErNiSb, ErNiSb at 2.2 Å", "on_the_relaxed_bare_face": "each element's outermost atom lies at a depth of 0.0 Å for Sb, 0.1 Å for Er and 0.3 Å for Ni", "hse06_gap_eV": 0.4, "r2scan_rvv10_gap_without_spin_orbit_coupling_eV": 0.38, "spin_orbit_coupling_included": true, "bare_ionisation_energy_eV": 3.89, "bare_electron_affinity_eV": 3.49}, "film": {"formula": "Tm2O3", "space_group": "Ia-3", "lattice_lengths_A": [10.362, 10.362, 10.362], "face": "(110)", "cells_in_the_ending": 1, "outer_planes_before_relaxing": "Tm₃O₃, TmO₃ at 0.4 Å, TmO₃ at 1.9 Å, Tm₃O₂ at 2.2 Å", "on_the_relaxed_bare_face": "each element's outermost atom lies at a depth of 0.0 Å for O and 0.2 Å for Tm", "note": "The lattice lengths are the unstrained crystal's, and the bare levels the strained film's.", "hse06_gap_eV": 5.64, "r2scan_rvv10_gap_without_spin_orbit_coupling_eV": 4.57, "spin_orbit_coupling_included": true, "bare_ionisation_energy_eV": 6.13, "bare_electron_affinity_eV": 0.48}, "fit": "2 cells of Tm₂O₃(110) on 6 of ErNiSb(110), with [001] along [1-1-1], in 165.8 Å² and 380 atoms; the film is strained by +4.5% and +4.5% in the plane and −3.9% along its normal", "values": {"valence_offset_eV": -3.89, "conduction_offset_eV": 1.35, "work_of_separation_J_per_m2": 1.29, "shortest_distance_across_A": 2.1, "interface_dipole_eV": -1.66, "alignment": "straddling (type I), with the lower conduction edge in ErNiSb and the higher valence edge in ErNiSb"}, "standard_errors": {"work_of_separation_J_per_m2": 0.01, "valence_offset_eV": 0.26, "conduction_offset_eV": 0.26, "interface_dipole_eV": 0.18, "shortest_distance_across_A": 0.04}, "definitions": {"valence_offset_eV": "The film's valence edge less the substrate's.", "conduction_offset_eV": "The film's conduction edge less the substrate's.", "work_of_separation_J_per_m2": "The energy to part the interface into two relaxed slabs, with the film still strained.", "shortest_distance_across_A": "The shortest distance between an atom of the substrate and one of the film.", "interface_dipole_eV": "How far joining raises the film's levels against the substrate's, from where a common vacuum level puts them.", "standard_errors": "Rough allowances for tied endings, a field in a slab, charge in r²SCAN's bands or a semimetal's gap on the k-mesh. They aren't statistical, and leave out the method's own error."}, "search": ["the learned potential PET-MAD, with D3's dispersion, relaxed 64 placings of 2 pairs of endings, and has a work of separation of 1.18 J/m² for this one", "ErNiSb ends, before relaxing and in one cell of its face, in ErNiSb, ErNiSb at 2.2 Å", "Tm₂O₃ ends, before relaxing and in one cell of its face, in Tm₃O₃, TmO₃ at 0.4 Å, TmO₃ at 1.9 Å, Tm₃O₂ at 2.2 Å", "the potential has no spin, and was given Y in place of Er and Y in place of Tm"], "other_endings": ["in the same DFT with Tm₂O₃ ending in TmO₃, Tm₃O₂ at 0.4 Å, O at 0.6 Å, Tm₃O₃ at 2.0 Å, which ranks 0.03 J/m² behind: valence offset −4.41 eV, conduction offset +0.84 eV, dipole −2.01 eV and work of separation 1.26 J/m², with a bare ionisation energy of 6.29 eV for Tm₂O₃ and O–Ni nearest across (its joined cell's furthest atom, of O, moved 2.35 Å; less sure, for a rearranged joined cell and the start of a reaction or of mixing)", "another pair of endings ties with the first, in this ranking or in the potential's alone, so its values could have come first"], "bonding": "shortest distance across 2.10 Å (O–Er, the film's atom first); contacts within 1.17 times their covalent radii and 0.7 Å of both atoms' shortest: O–Er 3.6 per nm² at 2.10–2.26 Å, O–Ni 0.6 per nm² at 2.21 Å, Tm–Ni 2.4 per nm² at 2.79–3.39 Å, Tm–Sb 4.8 per nm² at 3.00–3.60 Å", "structure": {"cell_A": [[8.841, 6.252, 0.0], [-8.841, 12.503, 0.0], [0.0, 0.0, 53.76]], "symbols": "Er Ni Sb Er Ni Sb Er Ni Sb Er Ni Sb Er Ni Sb Er Ni Sb Er Ni Sb Er Ni Sb Er Ni Sb Er Ni Sb Er Ni Sb Er Ni Sb Er Ni Sb Er Ni Sb Er Ni Sb Er Ni Sb Er Ni Sb Er Ni Sb Er Ni Sb Er Ni Sb Er Ni Sb Er Ni Sb Er Ni Sb Er Ni Sb Er Ni Sb Er Ni Sb Er Ni Sb Er Ni Sb Er Ni Sb Er Ni Sb Er Ni Sb Er Ni Sb Er Ni Sb Er Ni Sb Er Ni Sb Er Ni Sb Er Ni Sb Er Ni Sb Er Ni Sb Er Ni Sb Er Ni Sb Er Ni Sb Er Ni Sb Er Ni Sb Er Ni Sb Er Ni Sb Er Ni Sb Er Ni Sb Er Ni Sb Er Ni Sb Er Ni Sb Er Ni Sb Er Ni Sb Er Ni Sb Er Ni Sb Er Ni Sb Er Ni Sb Er Ni Sb Er Ni Sb Er Ni Sb O Tm O O Tm Tm O O Tm O Tm O O O Tm Tm O O O Tm O Tm O O Tm Tm O O Tm O Tm O O O Tm Tm O O O Tm O Tm O O Tm Tm O O Tm O Tm O O O Tm Tm O O O Tm O Tm O O Tm Tm O O Tm O Tm O O O Tm Tm O O O Tm O Tm O O Tm Tm O O Tm O Tm O O O Tm Tm O O O Tm O Tm O O Tm Tm O O Tm O Tm O O O Tm Tm O O O Tm O Tm O O Tm Tm O O Tm O Tm O O O Tm Tm O O O Tm O Tm O O Tm Tm O O Tm O Tm O O O Tm Tm O O O Tm O Tm O O Tm Tm O O Tm O Tm O O O Tm Tm O O O Tm O Tm O O Tm Tm O O Tm O Tm O O O Tm Tm O O O Tm", "substrate_atoms": 180, "positions_from_the_learned_potential_A": [[-2.21, 9.43, 7.3], [-4.42, 7.75, 7.49], [-2.21, 6.31, 7.24], [-4.42, 6.25, 9.57], [-2.21, 10.91, 9.56], [-4.42, 9.39, 9.54], [-2.21, 9.38, 11.81], [-4.42, 7.81, 11.81], [-2.21, 6.25, 11.81], [-4.42, 12.5, 14.02], [-2.21, 10.94, 14.02], [-4.42, 9.38, 14.02], [-2.21, 9.38, 16.23], [-4.42, 7.81, 16.23], [-2.21, 6.25, 16.23], [4.42, 12.5, 18.44], [-2.21, 10.94, 18.44], [-4.42, 9.38, 18.44], [-2.21, 9.38, 20.65], [-4.42, 7.81, 20.65], [-2.21, 6.25, 20.65], [-4.41, 6.25, 22.91], [-2.2, 10.94, 22.87], [-4.42, 9.37, 22.87], [-2.18, 9.39, 25.09], [-4.41, 7.82, 25.08], [-2.14, 6.3, 25.19], [-4.37, 6.36, 27.46], [-2.13, 10.91, 27.22], [-4.43, 9.42, 27.25], [-2.21, 15.68, 7.3], [-4.42, 14.0, 7.49], [-2.21, 12.56, 7.24], [-4.42, 12.5, 9.57], [-2.21, 17.17, 9.56], [4.42, 3.14, 9.54], [-2.21, 15.63, 11.81], [-4.42, 14.07, 11.81], [-2.21, 12.5, 11.81], [4.42, 6.25, 14.02], [-2.21, 17.19, 14.02], [-4.42, 15.63, 14.02], [-2.21, 15.63, 16.23], [-4.42, 14.07, 16.23], [-2.21, 12.5, 16.23], [-4.42, 12.5, 18.44], [-2.21, 17.19, 18.44], [-4.42, 15.63, 18.44], [-2.21, 15.63, 20.65], [-4.42, 14.07, 20.65], [-2.21, 12.5, 20.65], [-4.41, 12.5, 22.91], [6.61, 4.69, 22.87], [-4.42, 15.61, 22.87], [-2.24, 15.64, 25.1], [-4.44, 14.02, 25.15], [-2.22, 12.54, 25.21], [-4.45, 12.4, 27.67], [-2.3, 17.06, 27.22], [-4.44, 15.58, 27.37], [2.21, 3.18, 7.3], [-0.0, 1.49, 7.49], [-6.63, 12.56, 7.24], [0.0, 0.0, 9.57], [2.21, 4.66, 9.56], [-0.0, 3.14, 9.54], [2.21, 3.13, 11.81], [-0.0, 1.56, 11.81], [-6.63, 12.5, 11.81], [0.0, 6.25, 14.02], [2.21, 4.69, 14.02], [-0.0, 3.13, 14.02], [2.21, 3.13, 16.23], [-0.0, 1.56, 16.23], [-6.63, 12.5, 16.23], [0.0, 0.0, 18.44], [2.21, 4.69, 18.44], [0.0, 3.13, 18.44], [2.21, 3.13, 20.65], [0.0, 1.56, 20.65], [-6.63, 12.5, 20.65], [-0.0, 18.75, 22.89], [2.22, 4.69, 22.87], [-0.0, 3.12, 22.87], [2.24, 3.13, 25.08], [-0.01, 1.55, 25.08], [-6.64, 12.54, 25.15], [8.72, 6.2, 27.44], [2.34, 4.62, 27.21], [0.01, 3.12, 27.23], [2.21, 9.43, 7.3], [-0.0, 7.75, 7.49], [2.21, 6.31, 7.24], [0.0, 6.25, 9.57], [2.21, 10.91, 9.56], [-0.0, 9.39, 9.54], [2.21, 9.38, 11.81], [0.0, 7.81, 11.81], [2.21, 6.25, 11.81], [0.0, 12.5, 14.02], [2.21, 10.94, 14.02], [0.0, 9.38, 14.02], [2.21, 9.38, 16.23], [0.0, 7.81, 16.23], [2.21, 6.25, 16.23], [-0.0, 6.25, 18.44], [2.21, 10.94, 18.44], [0.0, 9.38, 18.44], [2.21, 9.38, 20.65], [0.0, 7.81, 20.65], [2.21, 6.25, 20.65], [0.02, 6.26, 22.92], [2.21, 10.94, 22.88], [0.02, 9.36, 22.89], [2.24, 9.44, 25.14], [0.05, 7.76, 25.19], [2.23, 6.3, 25.24], [0.27, 6.16, 27.88], [2.16, 10.88, 27.34], [0.01, 9.37, 27.28], [-6.63, 9.43, 7.3], [-0.0, 14.0, 7.49], [2.21, 12.56, 7.24], [0.0, 12.5, 9.57], [-6.63, 10.91, 9.56], [-0.0, 15.64, 9.54], [2.21, 15.63, 11.81], [-0.0, 14.07, 11.81], [2.21, 12.5, 11.81], [0.0, 18.75, 14.02], [-6.63, 10.94, 14.02], [0.0, 15.63, 14.02], [2.21, 15.63, 16.23], [-0.0, 14.07, 16.23], [2.21, 12.5, 16.23], [-0.0, 12.5, 18.44], [-6.63, 10.94, 18.44], [0.0, 15.63, 18.44], [2.21, 15.63, 20.65], [0.0, 14.07, 20.65], [2.21, 12.5, 20.65], [-0.0, 12.5, 22.91], [-6.63, 10.95, 22.86], [-0.02, 15.62, 22.86], [2.19, 15.64, 25.06], [-0.02, 14.07, 25.12], [2.19, 12.55, 25.21], [-0.04, 12.78, 27.59], [-6.68, 10.92, 27.13], [-0.02, 15.73, 27.33], [-2.21, 3.18, 7.3], [4.42, 7.75, 7.49], [6.63, 6.31, 7.24], [4.42, 6.25, 9.57], [-2.21, 4.66, 9.56], [4.42, 9.39, 9.54], [-2.21, 3.13, 11.81], [4.42, 7.81, 11.81], [6.63, 6.25, 11.81], [4.42, 12.5, 14.02], [-2.21, 4.69, 14.02], [4.42, 9.38, 14.02], [6.63, 9.38, 16.23], [4.42, 7.81, 16.23], [6.63, 6.25, 16.23], [4.42, 6.25, 18.44], [-2.21, 4.69, 18.44], [4.42, 9.38, 18.44], [-2.21, 3.13, 20.65], [4.42, 7.81, 20.65], [6.63, 6.25, 20.65], [4.4, 6.26, 22.91], [-2.2, 4.7, 22.86], [4.42, 9.38, 22.87], [-2.22, 3.16, 25.08], [4.42, 7.83, 25.13], [6.6, 6.28, 25.15], [4.51, 6.53, 27.56], [-2.13, 4.7, 27.22], [4.46, 9.57, 27.39], [4.85, 6.03, 46.52], [2.95, 11.09, 46.31], [2.7, 8.92, 46.45], [-1.26, 6.41, 46.27], [4.88, 8.19, 46.15], [0.48, 5.12, 46.12], [2.39, 3.92, 46.22], [-1.8, 10.8, 45.94], [6.87, 5.39, 45.98], [4.96, 10.57, 45.91], [3.64, 5.27, 44.83], [-0.6, 4.06, 44.63], [1.77, 10.8, 44.56], [1.46, 6.17, 44.55], [1.85, 8.45, 44.47], [-2.51, 14.75, 44.54], [-0.39, 8.83, 44.33], [4.02, 7.53, 44.26], [5.73, 4.46, 44.31], [-0.5, 11.15, 44.23], [-3.92, 13.86, 42.92], [0.64, 4.89, 42.79], [2.91, 4.28, 42.86], [6.78, 7.44, 42.68], [7.12, 5.13, 42.6], [2.72, 11.39, 42.59], [-1.37, 5.97, 42.52], [2.52, 9.12, 42.38], [4.78, 8.5, 42.4], [0.51, 12.08, 42.29], [-2.98, 14.73, 40.96], [-0.29, 8.97, 40.93], [1.39, 5.87, 40.93], [5.78, 4.6, 40.8], [3.55, 4.96, 40.76], [-0.92, 11.17, 40.76], [3.96, 7.17, 40.72], [-5.15, 15.1, 40.59], [6.05, 9.37, 40.59], [1.75, 8.05, 40.56], [0.39, 2.85, 39.31], [-1.52, 8.07, 39.21], [-1.67, 15.09, 39.23], [2.87, 9.36, 39.11], [0.5, 5.13, 39.0], [4.92, 8.26, 39.0], [6.97, 7.17, 38.9], [2.67, 4.56, 38.77], [2.52, 2.2, 38.79], [0.61, 7.42, 38.69], [-0.75, 11.6, 37.44], [3.79, 7.15, 37.41], [6.15, 4.55, 37.42], [5.88, 9.35, 37.28], [-2.55, 14.69, 37.24], [1.92, 8.48, 37.24], [-4.78, 15.04, 37.2], [-0.39, 4.4, 37.07], [1.29, 10.68, 37.07], [3.98, 4.93, 37.04], [0.48, 7.6, 35.79], [5.04, 8.02, 35.69], [-1.54, 10.5, 35.71], [2.36, 4.3, 35.59], [2.71, 11.39, 35.48], [7.13, 5.14, 35.48], [3.06, 9.09, 35.38], [-1.88, 15.4, 35.25], [0.38, 5.38, 35.27], [4.94, 5.8, 35.17], [1.47, 8.49, 33.84], [-4.68, 15.24, 33.82], [5.78, 8.89, 33.76], [1.39, 10.83, 33.63], [-0.86, 11.24, 33.71], [3.51, 4.93, 33.68], [-0.47, 4.1, 33.56], [-0.77, 8.85, 33.55], [1.63, 6.27, 33.47], [-2.6, 14.36, 33.4], [4.83, 5.86, 32.09], [2.93, 11.18, 31.97], [2.79, 8.74, 31.99], [-1.76, 6.21, 31.85], [4.94, 8.13, 31.77], [0.48, 5.28, 31.77], [2.46, 4.06, 31.79], [-1.71, 10.79, 31.67], [7.04, 5.37, 31.38], [5.02, 10.38, 31.5], [3.66, 5.08, 30.28], [-0.67, 4.11, 30.38], [1.81, 10.74, 30.11], [1.39, 6.23, 29.8], [2.03, 8.46, 29.95], [-2.39, 14.8, 29.91], [-0.1, 8.69, 30.57], [4.07, 7.16, 29.67], [5.71, 4.37, 29.89], [-0.32, 10.84, 30.03], [-3.99, 9.15, 46.52], [-5.89, 14.22, 46.31], [-6.14, 12.05, 46.45], [-1.26, 15.79, 46.27], [-3.97, 11.32, 46.15], [0.48, 14.5, 46.12], [2.39, 13.29, 46.22], [7.04, 7.67, 45.94], [-1.97, 8.51, 45.98], [-3.89, 13.69, 45.91], [-5.21, 8.39, 44.83], [-0.6, 13.44, 44.63], [1.77, 1.43, 44.56], [1.46, 15.55, 44.55], [-6.99, 11.58, 44.47], [-2.51, 5.37, 44.54], [-0.39, 18.21, 44.33], [-4.82, 10.66, 44.26], [-3.11, 7.59, 44.31], [-0.5, 1.78, 44.23], [4.92, 10.74, 42.92], [0.64, 14.27, 42.79], [2.91, 13.66, 42.86], [-2.06, 10.56, 42.68], [-1.72, 8.26, 42.6], [2.72, 2.02, 42.59], [-1.37, 15.34, 42.52], [-6.32, 12.24, 42.38], [-4.06, 11.62, 42.4], [0.51, 2.7, 42.29], [-2.98, 5.35, 40.96], [-0.29, 18.34, 40.93], [1.39, 15.25, 40.93], [-3.06, 7.73, 40.8], [-5.29, 8.08, 40.76], [-0.92, 1.8, 40.76], [-4.88, 10.29, 40.72], [3.69, 11.97, 40.59], [-2.79, 12.5, 40.59], [-7.09, 11.17, 40.56], [0.39, 12.23, 39.31], [-1.52, 17.44, 39.21], [-1.67, 5.71, 39.23], [-5.97, 12.48, 39.11], [0.5, 14.51, 39.0], [-3.92, 11.39, 39.0], [-1.87, 10.29, 38.9], [2.67, 13.94, 38.77], [2.52, 11.58, 38.79], [0.61, 16.79, 38.69], [-0.75, 2.22, 37.44], [-5.05, 10.28, 37.41], [-2.69, 7.67, 37.42], [-2.96, 12.48, 37.28], [-2.55, 5.32, 37.24], [-6.92, 11.6, 37.24], [4.06, 11.92, 37.2], [-0.39, 13.78, 37.07], [1.29, 1.3, 37.07], [-4.86, 8.05, 37.04], [0.48, 16.97, 35.79], [-3.8, 11.15, 35.69], [7.3, 7.37, 35.71], [2.36, 13.68, 35.59], [2.71, 2.01, 35.48], [-1.71, 8.26, 35.48], [-5.78, 12.22, 35.38], [-1.88, 6.02, 35.25], [0.38, 14.75, 35.27], [-3.9, 8.92, 35.17], [-7.38, 11.57, 33.87], [4.13, 12.08, 33.79], [-3.04, 12.17, 33.78], [1.37, 1.46, 33.71], [-0.86, 1.79, 33.67], [-5.34, 8.05, 33.65], [-0.45, 13.46, 33.55], [-0.76, 18.19, 33.39], [1.63, 15.56, 33.48], [-2.67, 4.86, 33.47], [-4.05, 9.12, 31.89], [-5.9, 14.32, 32.1], [-6.01, 11.98, 32.16], [-1.4, 15.58, 31.71], [-3.85, 11.54, 31.72], [0.58, 14.47, 31.73], [2.56, 13.39, 31.72], [7.15, 7.66, 31.56], [-1.83, 8.44, 31.77], [-3.67, 13.83, 31.41], [-5.25, 8.44, 30.23], [-0.57, 13.15, 29.79], [1.8, 1.42, 30.34], [1.73, 15.79, 30.46], [-6.91, 11.67, 30.12], [-2.6, 5.08, 30.07], [8.52, 6.03, 29.63], [-4.73, 11.68, 29.66], [-4.08, 6.66, 29.57], [-0.18, 2.04, 30.09]], "relaxed_positions_A": [[-2.21, 9.43, 7.3], [-4.42, 7.75, 7.49], [-2.21, 6.31, 7.24], [-4.42, 6.25, 9.57], [-2.21, 10.91, 9.56], [-4.42, 9.39, 9.54], [-2.21, 9.38, 11.81], [-4.42, 7.81, 11.81], [-2.21, 6.25, 11.81], [-4.42, 12.5, 14.02], [-2.21, 10.94, 14.02], [-4.42, 9.38, 14.02], [-2.21, 9.38, 16.23], [-4.42, 7.81, 16.23], [-2.21, 6.25, 16.23], [4.42, 12.5, 18.44], [-2.21, 10.94, 18.44], [-4.42, 9.38, 18.44], [-2.21, 9.38, 20.65], [-4.42, 7.81, 20.65], [-2.21, 6.25, 20.65], [-4.42, 6.23, 22.88], [-2.2, 10.94, 22.84], [-4.42, 9.36, 22.83], [-2.21, 9.38, 25.02], [-4.41, 7.78, 25.01], [-2.14, 6.31, 25.12], [-4.38, 6.32, 27.35], [-2.18, 10.92, 27.15], [-4.44, 9.4, 27.11], [-2.21, 15.68, 7.3], [-4.42, 14.0, 7.49], [-2.21, 12.56, 7.24], [-4.42, 12.5, 9.57], [-2.21, 17.17, 9.56], [4.42, 3.14, 9.54], [-2.21, 15.63, 11.81], [-4.42, 14.07, 11.81], [-2.21, 12.5, 11.81], [4.42, 6.25, 14.02], [-2.21, 17.19, 14.02], [-4.42, 15.63, 14.02], [-2.21, 15.63, 16.23], [-4.42, 14.07, 16.23], [-2.21, 12.5, 16.23], [-4.42, 12.5, 18.44], [-2.21, 17.19, 18.44], [-4.42, 15.63, 18.44], [-2.21, 15.63, 20.65], [-4.42, 14.07, 20.65], [-2.21, 12.5, 20.65], [-4.42, 12.48, 22.87], [6.61, 4.7, 22.83], [-4.43, 15.62, 22.83], [-2.26, 15.64, 25.03], [-4.45, 14.02, 25.02], [-2.23, 12.54, 25.13], [-4.46, 12.39, 27.46], [-2.32, 17.12, 27.11], [-4.45, 15.57, 27.27], [2.21, 3.18, 7.3], [-0.0, 1.49, 7.49], [-6.63, 12.56, 7.24], [0.0, 0.0, 9.57], [2.21, 4.66, 9.56], [-0.0, 3.14, 9.54], [2.21, 3.13, 11.81], [0.0, 1.56, 11.81], [-6.63, 12.5, 11.81], [0.0, 6.25, 14.02], [2.21, 4.69, 14.02], [0.0, 3.13, 14.02], [2.21, 3.13, 16.23], [0.0, 1.56, 16.23], [-6.63, 12.5, 16.23], [0.0, 0.0, 18.44], [2.21, 4.69, 18.44], [0.0, 3.13, 18.44], [2.21, 3.13, 20.65], [0.0, 1.56, 20.65], [-6.63, 12.5, 20.65], [-0.0, 18.73, 22.84], [2.22, 4.7, 22.84], [0.0, 3.12, 22.83], [2.23, 3.12, 25.01], [-0.01, 1.52, 24.98], [-6.64, 12.54, 25.07], [8.72, 6.16, 27.3], [2.33, 4.63, 27.1], [0.0, 3.11, 27.08], [2.21, 9.43, 7.3], [-0.0, 7.75, 7.49], [2.21, 6.31, 7.24], [0.0, 6.25, 9.57], [2.21, 10.91, 9.56], [-0.0, 9.39, 9.54], [2.21, 9.38, 11.81], [0.0, 7.81, 11.81], [2.21, 6.25, 11.81], [0.0, 12.5, 14.02], [2.21, 10.94, 14.02], [0.0, 9.38, 14.02], [2.21, 9.38, 16.23], [0.0, 7.81, 16.23], [2.21, 6.25, 16.23], [0.0, 6.25, 18.44], [2.21, 10.94, 18.44], [0.0, 9.38, 18.44], [2.21, 9.38, 20.65], [0.0, 7.81, 20.65], [2.21, 6.25, 20.65], [0.01, 6.25, 22.88], [2.2, 10.94, 22.88], [0.02, 9.37, 22.86], [2.23, 9.43, 25.14], [0.03, 7.78, 25.06], [2.21, 6.3, 25.13], [0.26, 6.15, 27.65], [2.1, 10.96, 27.51], [-0.04, 9.36, 27.2], [-6.63, 9.43, 7.3], [-0.0, 14.0, 7.49], [2.21, 12.56, 7.24], [0.0, 12.5, 9.57], [-6.63, 10.91, 9.56], [-0.0, 15.64, 9.54], [2.21, 15.63, 11.81], [0.0, 14.07, 11.81], [2.21, 12.5, 11.81], [0.0, 18.75, 14.02], [-6.63, 10.94, 14.02], [0.0, 15.63, 14.02], [2.21, 15.63, 16.23], [0.0, 14.07, 16.23], [2.21, 12.5, 16.23], [0.0, 12.5, 18.44], [-6.63, 10.94, 18.44], [0.0, 15.63, 18.44], [2.21, 15.63, 20.65], [0.0, 14.07, 20.65], [2.21, 12.5, 20.65], [-0.0, 12.49, 22.88], [-6.63, 10.94, 22.83], [-0.02, 15.62, 22.83], [2.19, 15.6, 24.99], [-0.03, 14.04, 25.04], [2.18, 12.51, 25.17], [-0.05, 12.77, 27.45], [-6.68, 10.88, 27.03], [-0.05, 15.72, 27.19], [-2.21, 3.18, 7.3], [4.42, 7.75, 7.49], [6.63, 6.31, 7.24], [4.42, 6.25, 9.57], [-2.21, 4.66, 9.56], [4.42, 9.39, 9.54], [-2.21, 3.13, 11.81], [4.42, 7.81, 11.81], [6.63, 6.25, 11.81], [4.42, 12.5, 14.02], [-2.21, 4.69, 14.02], [4.42, 9.38, 14.02], [6.63, 9.38, 16.23], [4.42, 7.81, 16.23], [6.63, 6.25, 16.23], [4.42, 6.25, 18.44], [-2.21, 4.69, 18.44], [4.42, 9.38, 18.44], [-2.21, 3.13, 20.65], [4.42, 7.81, 20.65], [6.63, 6.25, 20.65], [4.41, 6.25, 22.87], [-2.21, 4.7, 22.83], [4.4, 9.38, 22.84], [-2.22, 3.13, 24.99], [4.42, 7.82, 25.04], [6.61, 6.27, 25.05], [4.49, 6.49, 27.34], [-2.13, 4.68, 27.1], [4.49, 9.57, 27.25], [4.89, 6.03, 46.03], [3.0, 11.1, 45.83], [2.75, 8.93, 45.97], [-1.21, 6.42, 45.78], [4.92, 8.2, 45.66], [0.52, 5.12, 45.64], [2.43, 3.92, 45.74], [-1.75, 10.8, 45.45], [6.92, 5.39, 45.5], [5.0, 10.57, 45.43], [3.68, 5.27, 44.35], [-0.55, 4.06, 44.14], [1.82, 10.81, 44.07], [1.51, 6.17, 44.07], [1.89, 8.45, 43.98], [-2.46, 14.75, 44.06], [-0.34, 8.83, 43.84], [4.07, 7.53, 43.78], [5.78, 4.46, 43.82], [-0.45, 11.16, 43.74], [-3.88, 13.87, 42.44], [0.69, 4.9, 42.31], [2.96, 4.28, 42.37], [6.82, 7.44, 42.19], [7.17, 5.14, 42.11], [2.77, 11.4, 42.1], [-1.33, 5.97, 42.04], [2.56, 9.12, 41.9], [4.82, 8.5, 41.91], [0.55, 12.08, 41.8], [-2.93, 14.73, 40.48], [-0.24, 8.97, 40.45], [1.43, 5.87, 40.45], [5.83, 4.61, 40.32], [3.6, 4.96, 40.27], [-0.88, 11.18, 40.28], [4.01, 7.17, 40.23], [-5.1, 15.1, 40.1], [6.1, 9.37, 40.11], [1.8, 8.05, 40.07], [0.44, 2.86, 38.82], [-1.47, 8.07, 38.72], [-1.62, 15.09, 38.75], [2.92, 9.36, 38.62], [0.55, 5.14, 38.52], [4.97, 8.27, 38.52], [7.01, 7.17, 38.41], [2.72, 4.56, 38.28], [2.56, 2.21, 38.3], [0.65, 7.42, 38.21], [-0.71, 11.6, 36.96], [3.83, 7.16, 36.92], [6.2, 4.55, 36.93], [5.93, 9.36, 36.8], [-2.5, 14.7, 36.76], [1.97, 8.48, 36.75], [-4.73, 15.05, 36.72], [-0.34, 4.4, 36.58], [1.33, 10.68, 36.58], [4.02, 4.93, 36.55], [0.52, 7.6, 35.3], [5.09, 8.02, 35.2], [-1.49, 10.5, 35.22], [2.41, 4.31, 35.1], [2.76, 11.39, 35.0], [7.18, 5.14, 34.99], [3.11, 9.1, 34.89], [-1.84, 15.4, 34.77], [0.42, 5.38, 34.79], [4.99, 5.8, 34.69], [1.49, 8.51, 33.37], [-4.63, 15.22, 33.43], [5.86, 8.9, 33.37], [1.43, 10.83, 33.19], [-0.82, 11.24, 33.28], [3.53, 4.92, 33.28], [-0.43, 4.08, 33.21], [-0.75, 8.87, 33.15], [1.67, 6.27, 33.07], [-2.53, 14.32, 32.99], [4.87, 5.89, 31.77], [3.06, 11.17, 31.58], [2.9, 8.78, 31.66], [-1.65, 6.25, 31.51], [5.01, 8.13, 31.43], [0.56, 5.24, 31.39], [2.53, 4.05, 31.44], [-1.67, 10.78, 31.3], [7.1, 5.37, 31.08], [5.12, 10.38, 31.18], [3.8, 5.08, 30.04], [-0.66, 4.02, 30.19], [2.02, 10.73, 29.71], [1.32, 6.28, 29.56], [2.1, 8.42, 29.68], [-2.33, 14.82, 29.65], [0.13, 8.81, 30.5], [4.06, 7.14, 29.44], [5.78, 4.33, 29.71], [-0.11, 10.86, 29.83], [-3.95, 9.16, 46.03], [-5.85, 14.22, 45.83], [-6.09, 12.05, 45.97], [-1.21, 15.79, 45.78], [-3.92, 11.32, 45.66], [0.52, 14.5, 45.64], [2.43, 13.3, 45.74], [7.09, 7.68, 45.45], [-1.93, 8.52, 45.5], [-3.84, 13.7, 45.43], [-5.16, 8.39, 44.35], [-0.55, 13.44, 44.14], [1.82, 1.43, 44.07], [1.51, 15.55, 44.07], [-6.95, 11.58, 43.98], [-2.46, 5.38, 44.06], [-0.34, 18.21, 43.84], [-4.78, 10.66, 43.78], [-3.07, 7.59, 43.82], [-0.45, 1.78, 43.74], [4.97, 10.74, 42.44], [0.69, 14.27, 42.31], [2.96, 13.66, 42.37], [-2.02, 10.57, 42.19], [-1.67, 8.26, 42.11], [2.77, 2.02, 42.1], [-1.33, 15.35, 42.04], [-6.28, 12.25, 41.9], [-4.02, 11.63, 41.91], [0.55, 2.7, 41.8], [-2.93, 5.35, 40.48], [-0.24, 18.35, 40.45], [1.43, 15.25, 40.45], [-3.02, 7.73, 40.32], [-5.24, 8.08, 40.27], [-0.88, 1.8, 40.28], [-4.83, 10.3, 40.23], [3.74, 11.98, 40.1], [-2.74, 12.5, 40.11], [-7.04, 11.18, 40.07], [0.44, 12.23, 38.82], [-1.47, 17.45, 38.72], [-1.62, 5.72, 38.75], [-5.92, 12.48, 38.62], [0.55, 14.51, 38.52], [-3.88, 11.39, 38.52], [-1.83, 10.3, 38.41], [2.72, 13.94, 38.28], [2.56, 11.58, 38.3], [0.65, 16.8, 38.21], [-0.71, 2.23, 36.96], [-5.01, 10.28, 36.92], [-2.64, 7.68, 36.93], [-2.91, 12.48, 36.8], [-2.5, 5.32, 36.76], [-6.88, 11.61, 36.75], [4.11, 11.92, 36.72], [-0.34, 13.78, 36.58], [1.33, 1.31, 36.58], [-4.82, 8.05, 36.55], [0.52, 16.98, 35.3], [-3.75, 11.15, 35.2], [7.35, 7.38, 35.22], [2.41, 13.69, 35.1], [2.76, 2.02, 35.0], [-1.66, 8.26, 34.99], [-5.74, 12.22, 34.89], [-1.84, 6.03, 34.77], [0.42, 14.76, 34.79], [-3.85, 8.93, 34.69], [-7.33, 11.58, 33.46], [4.19, 12.05, 33.39], [-2.97, 12.16, 33.38], [1.42, 1.47, 33.3], [-0.81, 1.8, 33.26], [-5.31, 8.04, 33.24], [-0.4, 13.44, 33.18], [-0.68, 18.2, 33.02], [1.69, 15.57, 33.12], [-2.58, 4.86, 33.06], [-3.99, 9.12, 31.56], [-5.81, 14.3, 31.73], [-5.91, 11.99, 31.85], [-1.35, 15.55, 31.42], [-3.79, 11.53, 31.36], [0.63, 14.46, 31.36], [2.58, 13.36, 31.42], [7.16, 7.62, 31.26], [-1.75, 8.47, 31.38], [-3.6, 13.8, 31.08], [-5.22, 8.4, 29.99], [-0.42, 13.15, 29.65], [1.81, 1.38, 30.09], [1.83, 15.8, 30.22], [-6.85, 11.66, 29.89], [-2.5, 5.12, 29.83], [8.57, 5.99, 29.47], [-4.75, 11.67, 29.41], [-4.03, 6.64, 29.42], [-0.14, 1.99, 29.86]], "largest_force_eV_per_A": 0.053}, "notes_on_the_results": {"warnings": ["In the slab of Tm₂O₃, the elements' potentials have shifted from the bulk's by amounts that differ by 0.44 eV, and their mean places its edges.", "The joined cell has rearranged, moving an atom of O in Tm₂O₃ by 1.3 Å, and another search could end elsewhere."]}, "run_times": ["structure search with the learned potential PET-MAD and D3 (380 atoms): 1,611 s on 16 vCPUs (AMD EPYC).", "r²SCAN+rVV10 potentials and edges of a bulk crystal in our DFT code, 2 runs (3 to 40 atoms): 5 to 13 s each on 16 vCPUs (AMD EPYC).", "HSE06 band edges of a bulk crystal in our DFT code (3 atoms): 26 s on 16 vCPUs (AMD EPYC).", "HSE06 band edges of a bulk crystal in our DFT code (40 atoms): 82 s on 60 vCPUs (AMD EPYC).", "r²SCAN+rVV10 relaxation of a slab in our DFT code, 4 runs (380 atoms): 1,623 to 4,822 s each on 60 vCPUs (Intel Xeon).", "r²SCAN+rVV10 single point of a slab in our DFT code, 2 runs (380 atoms): 656 to 855 s each on 60 vCPUs (AMD EPYC, Intel Xeon).", "r²SCAN+rVV10 relaxation of a slab in our DFT code, 3 runs (180 to 200 atoms): 353 to 813 s each on 16 vCPUs (AMD EPYC, Intel Xeon).", "r²SCAN+rVV10 single point of a slab in our DFT code, 3 runs (180 to 200 atoms): 78 to 147 s each on 16 vCPUs (AMD EPYC, Intel Xeon)."]}